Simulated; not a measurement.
{"material": "Cmcm TlI(001) on F-43m AlP(110)", "family": "junctions of semiconductors and insulators", "design": {"substrate": "AlP", "film": "TlI", "fit": 1}, "method": "One abrupt interface between two stoichiometric slabs in vacuum, at 0 K, with the film strained to the substrate. Indices are on the axes of each space group's standard setting. Each crystal was relaxed beforehand in r²SCAN+rVV10 in VASP. The learned potential PET-MAD ranked its faces and endings, and with D3 chose the arrangement, and but for magnetic metals and some other magnets set the film's thinning and inner displacements and each slab's far face, which DFT holds as they are. r²SCAN+rVV10 in our DFT code (PAW, 480 eV, dipole correction) relaxed up to 6 Å on each side of the interface, and the same atoms of each slab alone, for up to three pairs of endings. The values are those of the pair with the highest work of separation less the cost of its two cuts, which is the potential's less what the bare slabs gain in DFT. Band edges are those of the unstrained bulk crystals in HSE06, plus any spin–orbit shift, lined up by the atoms' potentials in each slab's middle, and followed to the interface along any field there. The spin–orbit shifts of TlI are HSE06's own, on that build. They're how far the whole zone's edges move, against the mean potential, when the coupling is turned on.", "check_against_measurements": {"summary": "The valence offsets were compared with published measurements on 103 pairs, whatever face was measured, and the conduction offsets on 40, many of them derived from measured gaps. They were 0.91 and 0.93 eV off (root mean square). Half of the valence offsets were within 0.38 eV, but 19 missed by over 1 eV, and the worst by 3.9 eV. Sorted afterwards, those with a face that is said to be made neutral by a partly filled plane, or with a warning of a field, did no better than predicting no change, and those with a gap of over 6 eV were about 1.2 eV off. The work and the dipole are unchecked. About a fifth of the library was added after this comparison: most of its magnets, ordered alloys and semimetals, every crystal of over 24 atoms, and those with Pr, Nd or a noble gas.", "properties": {"valence offset": {"bar": "missed, with a mean error in a change of 0.92 eV, against a bar of 0.35 and 1.76 for predicting no change", "least_change_taken_as_resolved": "0.95 eV"}, "conduction offset": {"bar": "missed, with a mean error in a change of 0.70 eV, against a bar of 0.35 and 1.42 for predicting no change", "least_change_taken_as_resolved": "0.95 eV"}}}, "known_limit": "Our DFT code often warns that a k-mesh, which is shifted off Γ, lacks the crystal's symmetry. For 107 bulk crystals with that warning, the HSE06 gaps were within 0.1 eV of VASP's. Its effect on the slabs is untested.", "warnings": ["Nothing tests how far the two crystals would react in time, or whether this interface could be grown. Other faces, endings or oxygen contents can give very different values."], "caution": "Some of these results are doubtful; see the notes after them.", "substrate": {"formula": "AlP", "space_group": "F-43m", "lattice_lengths_A": [5.464, 5.464, 5.464], "face": "(110)", "cells_in_the_ending": 1, "outer_planes_before_relaxing": "AlP, AlP at 1.9 Å", "on_the_relaxed_bare_face": "each element's outermost atom lies at a depth of 0.0 Å for P and 0.6 Å for Al", "hse06_gap_eV": 2.27, "r2scan_rvv10_gap_without_spin_orbit_coupling_eV": 1.86, "spin_orbit_coupling_included": false, "bare_ionisation_energy_eV": 6.29, "bare_electron_affinity_eV": 4.02}, "film": {"formula": "TlI", "space_group": "Cmcm", "lattice_lengths_A": [4.593, 12.852, 5.215], "face": "(001)", "cells_in_the_ending": 1, "outer_planes_before_relaxing": "TlI, TlI at 2.6 Å", "on_the_relaxed_bare_face": "each element's outermost atom lies at a depth of 0.0 Å for I and 0.1 Å for Tl", "note": "The lattice lengths are the unstrained crystal's, and the bare levels the strained film's.", "hse06_gap_eV": 2.14, "r2scan_rvv10_gap_without_spin_orbit_coupling_eV": 2.4, "spin_orbit_coupling_included": true, "bare_ionisation_energy_eV": 5.59, "bare_electron_affinity_eV": 3.45}, "fit": "3 cells of TlI(001) on 4 of AlP(110), with [110] along [1-1-2], in 84.4 Å² and 122 atoms; the film is strained by −1.8% and −2.9% in the plane and +3.0% along its normal", "values": {"valence_offset_eV": -0.27, "conduction_offset_eV": -0.4, "work_of_separation_J_per_m2": 0.61, "shortest_distance_across_A": 2.66, "interface_dipole_eV": -0.97, "alignment": "staggered (type II), with the lower conduction edge in TlI and the higher valence edge in AlP"}, "standard_errors": {}, "definitions": {"valence_offset_eV": "The film's valence edge less the substrate's.", "conduction_offset_eV": "The film's conduction edge less the substrate's.", "work_of_separation_J_per_m2": "The energy to part the interface into two relaxed slabs, with the film still strained.", "shortest_distance_across_A": "The shortest distance between an atom of the substrate and one of the film.", "interface_dipole_eV": "How far joining raises the film's levels against the substrate's, from where a common vacuum level puts them."}, "search": ["the learned potential PET-MAD, with D3's dispersion, relaxed 32 placings, and has a work of separation of 0.59 J/m² for this one", "AlP ends, before relaxing and in one cell of its face, in AlP, AlP at 1.9 Å", "TlI ends, before relaxing and in one cell of its face, in TlI, TlI at 2.6 Å"], "other_endings": [], "bonding": "shortest distance across 2.66 Å (I–Al, the film's atom first); contacts within 1.17 times their covalent radii and 0.7 Å of both atoms' shortest: I–Al 3.6 per nm² at 2.66–2.76 Å, Tl–P 3.6 per nm² at 2.82–2.93 Å", "structure": {"cell_A": [[3.863, 5.464, 0.0], [-11.59, 5.464, 0.0], [0.0, 0.0, 50.4]], "symbols": "Al P Al P Al P Al P Al P Al P Al P Al P Al P Al P Al P Al P Al P Al P Al P Al P Al P Al P Al P Al P Al P Al P Al P Al P Al P Al P Al P Al P Al P Al P Al P Al P Al P Al P Al P Al P Al P Al P Al P Al P Tl I Tl I Tl I Tl I Tl I Tl I Tl I Tl I Tl I Tl I Tl I Tl I Tl I Tl I Tl I Tl I Tl I Tl I Tl I Tl I Tl I", "substrate_atoms": 80, "positions_from_the_learned_potential_A": [[-5.8, 7.79, 7.53], [-7.73, 6.69, 6.92], [-7.73, 5.47, 8.94], [-5.8, 9.56, 9.03], [-5.79, 8.18, 10.97], [-7.73, 6.81, 10.93], [-7.73, 5.46, 12.88], [-5.8, 9.56, 12.88], [-5.8, 8.2, 14.81], [-7.73, 6.83, 14.81], [-7.73, 5.46, 16.74], [-5.8, 9.56, 16.74], [-5.8, 8.2, 18.67], [-7.73, 6.83, 18.67], [-7.72, 5.45, 20.59], [-5.8, 9.55, 20.62], [-5.8, 8.2, 22.58], [-7.71, 6.82, 22.52], [-7.7, 5.33, 24.33], [-5.8, 9.53, 24.52], [-1.94, 7.79, 7.53], [-3.87, 6.69, 6.92], [-3.86, 5.47, 8.94], [-5.8, 4.1, 9.03], [-1.93, 8.18, 10.97], [-3.86, 6.81, 10.93], [-3.86, 5.46, 12.88], [-5.8, 4.1, 12.88], [-1.93, 8.2, 14.81], [-3.86, 6.83, 14.81], [-3.86, 5.46, 16.74], [-5.8, 4.1, 16.74], [-1.93, 8.2, 18.67], [-3.86, 6.83, 18.67], [-3.86, 5.47, 20.61], [-5.79, 4.1, 20.6], [-5.8, 2.76, 22.56], [-3.85, 6.86, 22.53], [-3.82, 5.33, 24.31], [-5.76, 4.04, 24.52], [-9.66, 7.79, 7.53], [-0.0, 1.22, 6.92], [-0.0, 0.0, 8.94], [1.93, 4.1, 9.03], [-9.66, 8.18, 10.97], [0.0, 1.34, 10.93], [0.0, 0.0, 12.88], [1.93, 4.1, 12.88], [1.93, 2.73, 14.81], [-0.0, 1.37, 14.81], [0.0, 0.0, 16.74], [1.93, 4.1, 16.74], [1.93, 2.73, 18.67], [-0.0, 1.37, 18.67], [-7.73, 10.91, 20.59], [1.92, 4.08, 20.6], [-9.65, 8.14, 22.53], [-0.02, 1.35, 22.51], [-7.77, 10.77, 24.3], [1.91, 3.97, 24.48], [-1.94, 2.33, 7.53], [-0.0, 6.69, 6.92], [-0.0, 5.47, 8.94], [-1.93, 4.1, 9.03], [-1.93, 2.72, 10.97], [0.0, 6.81, 10.93], [-0.0, 5.46, 12.88], [-1.93, 4.1, 12.88], [-1.93, 2.73, 14.81], [-0.0, 6.83, 14.81], [-0.0, 5.46, 16.74], [-1.93, 4.1, 16.74], [-1.93, 2.73, 18.67], [-0.0, 6.83, 18.67], [-0.0, 5.45, 20.58], [-1.94, 4.09, 20.61], [-1.94, 2.74, 22.58], [-0.02, 6.84, 22.51], [-0.05, 5.04, 23.97], [-1.95, 3.95, 24.59], [1.51, 3.75, 43.42], [-1.31, 1.76, 43.48], [-2.77, 3.47, 40.84], [-0.08, 5.36, 40.82], [1.58, 3.77, 38.08], [-1.14, 1.89, 38.07], [-2.76, 3.49, 35.38], [-0.04, 5.37, 35.39], [1.58, 3.77, 32.71], [-1.14, 1.89, 32.7], [-2.69, 3.59, 30.09], [0.06, 5.57, 29.96], [1.57, 3.57, 27.37], [-0.41, 1.02, 26.72], [-1.07, 7.39, 43.42], [-3.89, 5.4, 43.48], [-5.34, 7.11, 40.84], [-6.51, 3.54, 40.82], [-1.0, 7.41, 38.08], [-3.72, 5.53, 38.07], [-5.34, 7.13, 35.38], [-6.48, 3.55, 35.39], [-1.0, 7.41, 32.71], [-3.72, 5.53, 32.7], [-5.37, 7.02, 29.99], [-6.33, 3.67, 29.89], [-4.41, 2.76, 26.83], [-3.62, 6.47, 26.78], [-7.51, 5.57, 43.42], [-6.46, 9.05, 43.48], [3.67, 5.29, 40.84], [-9.09, 7.18, 40.82], [-7.43, 5.59, 38.08], [-6.29, 9.18, 38.07], [3.68, 5.31, 35.38], [-9.05, 7.2, 35.39], [-7.43, 5.59, 32.71], [-6.29, 9.18, 32.7], [3.69, 5.28, 30.14], [-9.02, 7.2, 30.21], [-5.69, 9.27, 27.34], [-7.71, 6.59, 26.65]], "relaxed_positions_A": [[-5.8, 7.79, 7.53], [-7.73, 6.69, 6.92], [-7.73, 5.47, 8.94], [-5.8, 9.56, 9.03], [-5.79, 8.18, 10.97], [-7.73, 6.81, 10.93], [-7.73, 5.46, 12.88], [-5.8, 9.56, 12.88], [-5.8, 8.2, 14.81], [-7.73, 6.83, 14.81], [-7.73, 5.46, 16.74], [-5.8, 9.56, 16.74], [-5.8, 8.2, 18.67], [-7.73, 6.83, 18.67], [-7.72, 5.46, 20.6], [-5.79, 9.55, 20.63], [-5.79, 8.21, 22.59], [-7.7, 6.83, 22.53], [-7.69, 5.34, 24.35], [-5.79, 9.55, 24.54], [-1.94, 7.79, 7.53], [-3.87, 6.69, 6.92], [-3.86, 5.47, 8.94], [-5.8, 4.1, 9.03], [-1.93, 8.18, 10.97], [-3.86, 6.81, 10.93], [-3.86, 5.46, 12.88], [-5.8, 4.1, 12.88], [-1.93, 8.2, 14.81], [-3.86, 6.83, 14.81], [-3.86, 5.46, 16.74], [-5.8, 4.1, 16.74], [-1.93, 8.2, 18.67], [-3.86, 6.83, 18.67], [-3.86, 5.47, 20.62], [-5.78, 4.1, 20.61], [-5.79, 2.77, 22.58], [-3.85, 6.86, 22.55], [-3.81, 5.33, 24.33], [-5.75, 4.04, 24.55], [-9.66, 7.79, 7.53], [-0.0, 1.22, 6.92], [-0.0, 0.0, 8.94], [1.93, 4.1, 9.03], [-9.66, 8.18, 10.97], [0.0, 1.34, 10.93], [0.0, 0.0, 12.88], [1.93, 4.1, 12.88], [1.93, 2.73, 14.81], [0.0, 1.37, 14.81], [0.0, 0.0, 16.74], [1.93, 4.1, 16.74], [1.93, 2.73, 18.67], [0.0, 1.37, 18.67], [-7.73, 10.91, 20.6], [1.93, 4.08, 20.61], [-9.66, 8.15, 22.54], [-0.02, 1.36, 22.52], [-7.77, 10.78, 24.32], [1.91, 3.98, 24.49], [-1.94, 2.33, 7.53], [-0.0, 6.69, 6.92], [-0.0, 5.47, 8.94], [-1.93, 4.1, 9.03], [-1.93, 2.72, 10.97], [0.0, 6.81, 10.93], [0.0, 5.46, 12.88], [-1.93, 4.1, 12.88], [-1.93, 2.73, 14.81], [0.0, 6.83, 14.81], [0.0, 5.46, 16.74], [-1.93, 4.1, 16.74], [-1.93, 2.73, 18.67], [0.0, 6.83, 18.67], [-0.0, 5.45, 20.58], [-1.94, 4.08, 20.62], [-1.93, 2.74, 22.6], [-0.01, 6.85, 22.52], [-0.05, 5.06, 23.99], [-1.95, 3.95, 24.62], [1.51, 3.73, 43.36], [-1.31, 1.75, 43.42], [-2.77, 3.45, 40.78], [-0.08, 5.34, 40.76], [1.58, 3.75, 38.02], [-1.14, 1.88, 38.01], [-2.76, 3.47, 35.32], [-0.04, 5.36, 35.33], [1.58, 3.75, 32.65], [-1.14, 1.88, 32.64], [-2.72, 3.55, 29.97], [0.02, 5.55, 29.95], [1.59, 3.58, 27.38], [-0.42, 1.05, 26.75], [-1.07, 7.38, 43.36], [-3.89, 5.39, 43.42], [-5.34, 7.1, 40.78], [-6.51, 3.52, 40.76], [-1.0, 7.4, 38.02], [-3.72, 5.52, 38.01], [-5.34, 7.12, 35.32], [-6.48, 3.54, 35.33], [-1.0, 7.4, 32.65], [-3.72, 5.52, 32.64], [-5.36, 7.02, 29.94], [-6.34, 3.66, 29.85], [-4.48, 2.87, 26.86], [-3.57, 6.47, 26.82], [-7.51, 5.55, 43.36], [-6.46, 9.03, 43.42], [3.67, 5.28, 40.78], [-9.09, 7.17, 40.76], [-7.43, 5.58, 38.02], [-6.29, 9.16, 38.01], [3.68, 5.3, 35.32], [-9.06, 7.18, 35.33], [-7.43, 5.58, 32.65], [-6.29, 9.16, 32.64], [3.68, 5.23, 30.08], [-9.05, 7.15, 30.23], [-5.67, 9.26, 27.34], [-7.69, 6.6, 26.69]], "largest_force_eV_per_A": 0.074}, "notes_on_the_results": {"warnings": ["The joined cell has rearranged, moving an atom of I in TlI by 3.0 Å, and another search could end elsewhere.", "The comparison with measurements had no search of the whole zone, and took every spin–orbit shift from r²SCAN, so it doesn't test how the edges of TlI are found here."]}, "run_times": ["structure search with the learned potential PET-MAD and D3 (122 atoms): 243 s on 16 vCPUs (AMD EPYC).", "r²SCAN+rVV10 potentials and edges of a bulk crystal in our DFT code, 2 runs (2 to 4 atoms): 6 to 12 s each on 16 vCPUs (AMD EPYC).", "HSE06 band edges of a bulk crystal in our DFT code, 2 runs (2 to 4 atoms): 4 to 13 s each on 16 vCPUs (AMD EPYC).", "r²SCAN+rVV10 relaxation of a slab in our DFT code, 3 runs (42 to 122 atoms): 45 to 184 s each on 16 vCPUs (AMD EPYC, Intel Xeon).", "r²SCAN+rVV10 single point of a slab in our DFT code, 3 runs (42 to 122 atoms): 20 to 96 s each on 16 vCPUs (AMD EPYC).", "HSE06 band edges of AlP, at listed points and over the zone, in our DFT code (2 atoms): 7 s on 16 vCPUs (Intel Xeon).", "HSE06 band edges of TlI, at listed points and over the zone, in our DFT code (4 atoms): 14 s on 16 vCPUs (Intel Xeon).", "HSE06 band edges of TlI over the zone, without and with spin–orbit coupling, each started from r²SCAN, in our DFT code (4 atoms): 87 s on 16 vCPUs (Intel Xeon)."]}